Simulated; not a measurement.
{"material": "amorphous Sb₁₀Si₆S₈₄", "family": "chalcogenide glasses", "design": {"Ge": 0, "As": 0, "Sb": 10, "Si": 6, "Ga": 0, "chalcogens": {"S": 100}}, "nominal_atomic_percent": {"Sb": 10, "Si": 6, "S": 84.0}, "method": "One small cell of this glass. Two learned potentials were used, both NEPs fitted to r²SCAN-D3. The second is the first, fitted further with 1,739 structures of Sb with S, Se or Te. The second quenched this cell from the melt, at the density of its own larger glasses. The first's quench, which is also among the runs, only gave the glass's own record its density. r²SCAN-D3 in the DFT code relaxed the atoms without spin, with the volume held, and HSE06 was run on the result. A gap lies between a cell's highest filled and lowest empty levels at Γ. The gap without tail states leaves about four orbitals per hundred atoms out of each band. The formation energy is from the elements' crystals, with no correction. The quench is many orders of magnitude faster than any real melt's, and the glass has no hydrogen or pores, so a deposited film may be denser or lighter. This composition may crystallise or unmix when it is really melted. The potentials' structures are approximate, which can leave the gaps a little too narrow, and the second's haven't been compared with measurements. No glass with Sb and without Ge was compared with measurements.", "check_against_measurements": "None of these values has been checked against measurements.", "atoms_in_the_cell": {"S": 68, "Sb": 8, "Si": 5}, "shows_crystalline_order": false, "formation_energy_ev_per_atom": -0.126, "r2scan_gap_ev": null, "r2scan_gap_without_tail_states_ev": 2.453, "hse06_gap_ev": null, "hse06_gap_without_tail_states_ev": 3.151, "relaxation": {"converged": true, "largest_force_left_ev_per_angstrom": 0.052}, "structure_from_the_learned_potential": {"cubic_cell_side_angstrom": 13.198, "positions_angstrom": {"S": [[2.939, 4.681, 0.573], [5.574, 9.278, 8.122], [9.066, 1.292, 9.812], [13.092, 10.478, 2.187], [8.551, 1.806, 4.531], [4.856, 1.616, 5.441], [8.454, 11.97, 12.103], [5.499, 0.823, 1.618], [11.059, 4.564, 10.79], [5.426, 12.803, 13.187], [11.258, 11.172, 1.636], [0.081, 6.757, 13.116], [7.686, 4.45, 10.202], [12.951, 6.023, 6.181], [10.498, 4.712, 1.461], [1.333, 7.424, 6.189], [11.033, 3.64, 5.55], [0.373, 0.999, 6.903], [1.73, 0.48, 10.982], [10.56, 2.02, 4.363], [7.652, 11.258, 10.315], [2.245, 12.354, 3.491], [2.686, 9.307, 11.961], [0.388, 11.581, 3.89], [2.429, 11.132, 12.945], [4.614, 8.817, 11.981], [11.29, 8.379, 10.359], [0.891, 4.572, 7.24], [12.568, 11.475, 8.376], [2.17, 0.016, 7.134], [0.905, 12.094, 11.973], [2.47, 6.937, 9.431], [12.382, 0.289, 8.437], [5.432, 5.93, 3.235], [7.984, 5.291, 7.018], [2.249, 1.827, 12.452], [11.122, 1.999, 12.938], [1.979, 2.44, 3.962], [3.907, 3.031, 4.309], [0.565, 5.601, 2.978], [9.148, 10.967, 8.974], [2.817, 7.89, 1.86], [7.57, 8.019, 10.808], [10.386, 8.79, 12.137], [8.724, 1.995, 7.901], [11.152, 8.908, 6.859], [6.514, 11.544, 5.855], [4.309, 5.552, 7.019], [4.189, 3.943, 10.386], [5.992, 2.687, 0.884], [3.895, 10.495, 8.286], [7.789, 2.473, 13.153], [11.945, 2.732, 11.208], [11.335, 10.912, 6.801], [10.878, 4.551, 8.733], [6.313, 8.802, 1.948], [7.374, 8.149, 5.258], [4.427, 12.009, 9.56], [9.366, 11.221, 4.282], [7.33, 11.539, 3.974], [7.017, 11.465, 0.213], [8.846, 7.449, 12.267], [9.893, 10.034, 2.686], [2.016, 0.954, 2.544], [5.489, 0.187, 8.492], [4.278, 8.956, 4.813], [7.747, 3.545, 3.835], [11.789, 3.1, 1.305]], "Sb": [[6.982, 2.164, 10.798], [9.388, 8.514, 8.769], [4.81, 6.141, 9.376], [3.773, 1.841, 7.646], [11.883, 6.747, 1.947], [2.021, 4.133, 11.529], [4.921, 7.038, 0.955], [9.224, 5.241, 4.921]], "Si": [[2.341, 6.099, 7.502], [5.849, 7.906, 3.796], [1.658, 6.24, 1.259], [8.818, 4.033, 8.477], [5.926, 9.488, 6.029]]}}, "structure_relaxed_by_dft": {"cubic_cell_side_angstrom": 13.198, "positions_angstrom": {"S": [[2.293, 4.25, 0.881], [5.658, 9.418, 7.81], [9.355, 1.47, 9.667], [13.106, 10.368, 1.878], [7.946, 2.548, 4.421], [4.172, 1.499, 5.484], [8.251, 12.474, 11.724], [6.116, 0.802, 1.842], [11.685, 5.013, 10.104], [5.698, 12.378, 0.638], [11.194, 11.064, 1.576], [0.337, 6.888, 12.789], [8.1, 4.676, 10.009], [0.29, 5.871, 6.62], [10.124, 5.331, 0.792], [2.141, 6.426, 5.72], [10.89, 3.54, 5.203], [13.154, 12.705, 7.964], [1.73, 0.918, 10.706], [9.893, 2.056, 4.139], [7.662, 11.608, 9.924], [2.189, 12.6, 2.862], [2.597, 9.657, 11.631], [0.708, 11.347, 3.522], [2.717, 11.576, 12.681], [4.079, 8.699, 12.516], [10.212, 8.035, 11.258], [1.126, 4.177, 7.585], [0.379, 9.463, 7.866], [1.611, 12.866, 6.768], [1.188, 12.78, 12.249], [2.91, 6.907, 9.14], [0.223, 11.057, 9.176], [5.09, 6.395, 4.638], [8.13, 5.432, 6.788], [3.312, 2.027, 11.391], [11.103, 2.649, 12.413], [1.37, 2.434, 3.966], [3.278, 3.02, 4.419], [13.07, 6.071, 2.812], [9.403, 10.994, 8.996], [2.863, 7.496, 2.004], [5.775, 8.752, 11.107], [8.751, 8.56, 12.629], [8.569, 2.015, 7.817], [10.698, 7.771, 7.623], [7.096, 12.149, 6.106], [4.646, 4.45, 7.644], [4.91, 4.952, 11.579], [6.029, 2.505, 0.708], [3.846, 10.425, 8.033], [7.904, 2.823, 13.103], [12.491, 3.414, 11.082], [11.802, 9.329, 6.865], [11.17, 4.25, 8.244], [6.466, 7.967, 2.046], [7.697, 8.726, 5.278], [4.132, 11.859, 9.445], [9.908, 11.553, 4.508], [7.994, 12.319, 4.257], [7.474, 11.474, 0.17], [7.065, 7.483, 12.081], [10.067, 10.127, 3.037], [1.462, 1.234, 2.279], [4.987, 0.278, 8.522], [4.783, 9.969, 4.44], [7.928, 4.317, 3.359], [11.302, 3.646, 0.982]], "Sb": [[7.312, 2.395, 10.736], [8.962, 8.594, 9.181], [5.263, 6.144, 9.412], [2.993, 1.528, 7.665], [11.664, 7.222, 1.162], [2.508, 4.378, 11.602], [4.861, 6.062, 2.188], [9.531, 5.565, 4.748]], "Si": [[2.82, 5.505, 7.541], [5.987, 8.226, 4.075], [1.377, 6.136, 1.302], [9.013, 4.096, 8.173], [6.278, 10.187, 5.916]]}}, "notes_on_the_results": {"why_null": "Values of r2scan_gap_ev and hse06_gap_ev that aren't known to be sound are left out."}, "run_times": ["the first learned potential's quench at 0.5 K/ps in LAMMPS, 4 melts to a run, 4 runs (400 atoms): 4,806 to 5,926 s each on 4 vCPUs (AMD EPYC).", "the second learned potential's quench at 0.5 K/ps in LAMMPS, 16 melts to a run: 6,597 s on 16 vCPUs (AMD EPYC).", "the second learned potential's quench of small cells in LAMMPS, 6 cells to a run: 125 s on 8 vCPUs (Intel Xeon).", "r²SCAN-D3 relaxation of the atoms in the DFT code, 6 cells to a run: 277 s on 16 vCPUs (AMD EPYC).", "HSE06 single point, 6 cells to a run: 235 s on 16 vCPUs (Intel Xeon).", "r²SCAN-D3 single point, 6 cells to a run: 40 s on 16 vCPUs (Intel Xeon)."]}